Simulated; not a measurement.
{"material": "Fm-3m Cs₂SnCl₆(100) on I4₁/a SrMoO₄(001)", "family": "junctions of semiconductors and insulators", "design": {"substrate": "SrMoO4", "film": "Cs2SnCl6", "fit": 1}, "method": "One abrupt interface between two stoichiometric slabs in vacuum, at 0 K, with the film strained to the substrate. Indices are on the axes of each space group's standard setting. Each crystal was relaxed beforehand in r²SCAN+rVV10 in VASP. The learned potential PET-MAD ranked its faces and endings, and with D3 chose the arrangement, and but for magnetic metals and some other magnets set the film's thinning and inner displacements and each slab's far face, which DFT holds as they are. r²SCAN+rVV10 in our DFT code (PAW, 480 eV, dipole correction) relaxed up to 6 Å on each side of the interface, and the same atoms of each slab alone, for up to three pairs of endings. The values are those of the pair with the highest work of separation less the cost of its two cuts, which is the potential's less what the bare slabs gain in DFT. Band edges are those of the unstrained bulk crystals in HSE06, plus any spin–orbit shift from r²SCAN in VASP, lined up by the atoms' potentials in each slab's middle, and followed to the interface along any field there.", "check_against_measurements": {"summary": "The valence offsets were compared with published measurements on 103 pairs, whatever face was measured, and the conduction offsets on 40, many of them derived from measured gaps. They were 0.91 and 0.93 eV off (root mean square). Half of the valence offsets were within 0.38 eV, but 19 missed by over 1 eV, and the worst by 3.9 eV. Sorted afterwards, those with a face that is said to be made neutral by a partly filled plane, or with a warning of a field, did no better than predicting no change, and those with a gap of over 6 eV were about 1.2 eV off. The work and the dipole are unchecked. About a fifth of the library was added after this comparison: most of its magnets, ordered alloys and semimetals, every crystal of over 24 atoms, and those with Pr, Nd or a noble gas.", "properties": {"valence offset": {"bar": "missed, with a mean error in a change of 0.92 eV, against a bar of 0.35 and 1.76 for predicting no change", "least_change_taken_as_resolved": "0.95 eV"}, "conduction offset": {"bar": "missed, with a mean error in a change of 0.70 eV, against a bar of 0.35 and 1.42 for predicting no change", "least_change_taken_as_resolved": "0.95 eV"}}}, "known_limit": "Our DFT code often warns that a k-mesh, which is shifted off Γ, lacks the crystal's symmetry. For 107 bulk crystals with that warning, the HSE06 gaps were within 0.1 eV of VASP's. Its effect on the slabs is untested.", "warnings": ["Nothing tests how far the two crystals would react in time, or whether this interface could be grown. Other faces, endings or oxygen contents can give very different values."], "caution": "Some of these results are doubtful; see the notes after them.", "substrate": {"formula": "SrMoO4", "space_group": "I4_1/a", "lattice_lengths_A": [5.392, 5.392, 11.893], "face": "(001)", "cells_in_the_ending": 1, "outer_planes_before_relaxing": "O₂, SrMo at 1.0 Å, O₂ at 2.0 Å, O₂ at 3.0 Å", "on_the_relaxed_bare_face": "each element's outermost atom lies at a depth of 0.0 Å for O, 1.0 Å for Sr and 1.0 Å for Mo", "hse06_gap_eV": 5.18, "r2scan_rvv10_gap_without_spin_orbit_coupling_eV": 4.1, "spin_orbit_coupling_included": true, "bare_ionisation_energy_eV": 8.21, "bare_electron_affinity_eV": 3.02}, "film": {"formula": "Cs2SnCl6", "space_group": "Fm-3m", "lattice_lengths_A": [10.288, 10.288, 10.288], "face": "(100)", "cells_in_the_ending": 1, "outer_planes_before_relaxing": "CsCl, SnCl₄ at 2.6 Å (the cut goes through a plane of Cs₂Cl₂, and leaves it partly filled, with CsCl)", "on_the_relaxed_bare_face": "each element's outermost atom lies at a depth of 0.0 Å for Cl, 0.3 Å for Cs and 2.5 Å for Sn", "note": "The lattice lengths are the unstrained crystal's, and the bare levels the strained film's.", "hse06_gap_eV": 3.92, "r2scan_rvv10_gap_without_spin_orbit_coupling_eV": 3.06, "spin_orbit_coupling_included": true, "bare_ionisation_energy_eV": 6.81, "bare_electron_affinity_eV": 2.89}, "fit": "1 cell of Cs₂SnCl₆(100) on 2 of SrMoO₄(001), with [01-1] along [110], in 58.1 Å² and 120 atoms; the film is strained by +4.8% and +4.8% in the plane and −4.5% along its normal", "values": {"valence_offset_eV": 0.79, "conduction_offset_eV": -0.47, "work_of_separation_J_per_m2": 0.22, "shortest_distance_across_A": 3.05, "interface_dipole_eV": -0.61, "alignment": "straddling (type I), with the lower conduction edge in Cs₂SnCl₆ and the higher valence edge in Cs₂SnCl₆"}, "standard_errors": {}, "definitions": {"valence_offset_eV": "The film's valence edge less the substrate's.", "conduction_offset_eV": "The film's conduction edge less the substrate's.", "work_of_separation_J_per_m2": "The energy to part the interface into two relaxed slabs, with the film still strained.", "shortest_distance_across_A": "The shortest distance between an atom of the substrate and one of the film.", "interface_dipole_eV": "How far joining raises the film's levels against the substrate's, from where a common vacuum level puts them."}, "search": ["the learned potential PET-MAD, with D3's dispersion, relaxed 32 placings, and has a work of separation of 0.22 J/m² for this one", "SrMoO₄ ends, before relaxing and in one cell of its face, in O₂, SrMo at 1.0 Å, O₂ at 2.0 Å, O₂ at 3.0 Å", "Cs₂SnCl₆ ends, before relaxing and in one cell of its face, in CsCl, SnCl₄ at 2.6 Å (the cut goes through a plane of Cs₂Cl₂, and leaves it partly filled, with CsCl)"], "other_endings": [], "bonding": "shortest distance across 3.05 Å (Cs–O, the film's atom first); contacts within 1.17 times their covalent radii and 0.7 Å of both atoms' shortest: Cs–O 3.4 per nm² at 3.05–3.11 Å, Cl–Sr 1.7 per nm² at 3.16 Å", "structure": {"cell_A": [[5.392, 5.392, 0.0], [-5.392, 5.392, 0.0], [0.0, 0.0, 56.0]], "symbols": "O O Sr Mo O O O O Sr Mo O O O O Sr Mo O O O O Sr Mo O O O O Sr Mo O O O O Sr Mo O O O O Sr Mo O O O O Sr Mo O O O O Sr Mo O O O O Sr Mo O O O O Sr Mo O O O O Sr Mo O O O O Sr Mo O O O O Sr Mo O O Cs Cl Sn Cl Cl Cl Cl Cl Cs Cs Cl Sn Cl Cl Cl Cl Cl Cs Cs Cl Sn Cl Cl Cl Cl Cl Cs Cs Cl Sn Cl Cl Cl Cl Cl Cs", "substrate_atoms": 84, "positions_from_the_learned_potential_A": [[0.83, 4.21, 7.1], [-0.84, 6.58, 7.11], [2.69, 2.7, 8.07], [5.39, 5.39, 8.09], [4.1, 4.54, 9.01], [-4.1, 6.24, 9.01], [1.27, 3.49, 10.03], [-1.27, 7.3, 10.03], [2.69, 5.39, 11.0], [-0.0, 8.09, 10.99], [-0.76, 9.35, 11.98], [0.76, 1.44, 11.98], [-1.93, 6.82, 13.0], [1.93, 3.97, 13.0], [5.39, 5.39, 13.98], [2.7, 2.7, 13.98], [1.42, 1.93, 14.96], [-1.42, 8.85, 14.96], [-1.42, 6.15, 15.97], [1.42, 4.63, 15.97], [-0.0, 8.09, 16.95], [2.7, 5.39, 16.95], [-3.46, 6.66, 17.93], [3.46, 4.12, 17.93], [0.76, 4.12, 18.95], [-0.76, 6.66, 18.95], [2.7, 2.7, 19.93], [5.39, 5.39, 19.93], [4.12, 4.63, 20.91], [-4.12, 6.15, 20.91], [1.27, 3.46, 21.94], [-1.27, 7.32, 21.93], [2.72, 5.42, 22.9], [-0.01, 8.08, 22.93], [-0.81, 9.33, 23.91], [0.81, 1.45, 23.91], [-1.84, 6.77, 24.83], [1.84, 4.01, 24.82], [5.38, 5.38, 25.93], [-2.7, 8.08, 25.69], [1.52, 1.91, 26.75], [-1.56, 8.86, 26.76], [0.83, 9.61, 7.1], [-0.84, 1.18, 7.11], [2.69, 8.09, 8.07], [-0.0, 5.39, 8.09], [-1.29, 4.54, 9.01], [1.29, 6.24, 9.01], [1.27, 8.88, 10.03], [-1.27, 1.9, 10.03], [-2.7, 5.39, 11.0], [-0.0, 2.7, 10.99], [-0.76, 3.95, 11.98], [0.76, 6.83, 11.98], [3.46, 6.82, 13.0], [-3.46, 3.97, 13.0], [-0.0, 5.39, 13.98], [2.7, 8.09, 13.98], [1.42, 7.33, 14.96], [-1.42, 3.46, 14.96], [3.97, 6.15, 15.97], [-3.97, 4.63, 15.97], [-0.0, 2.7, 16.95], [-2.7, 5.39, 16.95], [1.93, 6.66, 17.93], [-1.93, 4.12, 17.93], [0.76, 9.51, 18.95], [-0.76, 1.27, 18.95], [2.7, 8.09, 19.93], [-0.0, 5.39, 19.93], [-1.27, 4.63, 20.91], [1.27, 6.15, 20.91], [1.24, 8.85, 21.94], [-1.24, 1.94, 21.94], [-2.72, 5.36, 22.9], [0.01, 2.7, 22.93], [-0.8, 3.97, 23.88], [0.8, 6.81, 23.87], [3.56, 6.81, 24.91], [-3.55, 3.98, 24.93], [-0.0, 5.39, 25.81], [-2.69, 2.7, 25.83], [1.52, 7.23, 26.8], [-1.51, 3.54, 26.82], [2.41, 8.3, 48.6], [-0.29, 5.6, 48.9], [-0.28, 5.6, 46.45], [-0.26, 8.06, 46.44], [-0.3, 3.14, 46.44], [-2.74, 5.59, 46.43], [2.18, 5.61, 46.44], [-0.27, 5.6, 44.01], [2.42, 2.91, 43.99], [2.41, 8.3, 43.89], [5.11, 5.61, 43.9], [5.11, 5.61, 41.46], [-0.27, 2.68, 41.46], [-0.29, 8.53, 41.46], [2.64, 5.61, 41.46], [-3.2, 5.6, 41.46], [5.11, 5.61, 39.03], [2.41, 8.3, 39.0], [2.41, 2.91, 39.0], [-0.28, 5.61, 38.98], [-0.28, 5.61, 36.55], [-0.27, 8.08, 36.54], [-0.29, 3.14, 36.55], [-2.75, 5.61, 36.55], [2.19, 5.6, 36.55], [-0.29, 5.61, 34.11], [2.42, 2.91, 34.1], [2.42, 8.32, 34.01], [5.15, 5.61, 34.04], [5.12, 5.61, 31.6], [-0.28, 2.67, 31.62], [-0.29, 8.56, 31.6], [2.67, 5.62, 31.64], [-3.22, 5.6, 31.55], [5.06, 5.64, 29.1], [2.39, 2.96, 29.46]], "relaxed_positions_A": [[0.83, 4.21, 7.1], [-0.84, 6.58, 7.11], [2.69, 2.7, 8.07], [5.39, 5.39, 8.09], [4.1, 4.54, 9.01], [-4.1, 6.24, 9.01], [1.27, 3.49, 10.03], [-1.27, 7.3, 10.03], [2.69, 5.39, 11.0], [-0.0, 8.09, 10.99], [-0.76, 9.35, 11.98], [0.76, 1.44, 11.98], [-1.93, 6.82, 13.0], [1.93, 3.97, 13.0], [5.39, 5.39, 13.98], [2.7, 2.7, 13.98], [1.42, 1.93, 14.96], [-1.42, 8.85, 14.96], [-1.42, 6.15, 15.97], [1.42, 4.63, 15.97], [0.0, 8.09, 16.95], [2.7, 5.39, 16.95], [-3.46, 6.66, 17.93], [3.46, 4.12, 17.93], [0.76, 4.12, 18.95], [-0.76, 6.66, 18.95], [2.7, 2.7, 19.93], [5.39, 5.39, 19.93], [4.12, 4.63, 20.91], [-4.12, 6.15, 20.91], [1.26, 3.46, 21.93], [-1.26, 7.32, 21.93], [2.71, 5.42, 22.89], [-0.01, 8.08, 22.93], [-0.82, 9.33, 23.91], [0.82, 1.45, 23.91], [-1.84, 6.77, 24.81], [1.83, 4.01, 24.81], [5.38, 5.39, 25.93], [-2.7, 8.08, 25.68], [1.53, 1.91, 26.73], [-1.55, 8.86, 26.74], [0.83, 9.61, 7.1], [-0.84, 1.18, 7.11], [2.69, 8.09, 8.07], [-0.0, 5.39, 8.09], [-1.29, 4.54, 9.01], [1.29, 6.24, 9.01], [1.27, 8.88, 10.03], [-1.27, 1.9, 10.03], [-2.7, 5.39, 11.0], [-0.0, 2.7, 10.99], [-0.76, 3.95, 11.98], [0.76, 6.83, 11.98], [3.46, 6.82, 13.0], [-3.46, 3.97, 13.0], [0.0, 5.39, 13.98], [2.7, 8.09, 13.98], [1.42, 7.33, 14.96], [-1.42, 3.46, 14.96], [3.97, 6.15, 15.97], [-3.97, 4.63, 15.97], [0.0, 2.7, 16.95], [-2.7, 5.39, 16.95], [1.93, 6.66, 17.93], [-1.93, 4.12, 17.93], [0.76, 9.51, 18.95], [-0.76, 1.27, 18.95], [2.7, 8.09, 19.93], [0.0, 5.39, 19.93], [-1.27, 4.63, 20.91], [1.27, 6.15, 20.91], [1.24, 8.85, 21.94], [-1.24, 1.94, 21.94], [-2.72, 5.36, 22.9], [0.01, 2.7, 22.93], [-0.8, 3.97, 23.88], [0.8, 6.81, 23.88], [3.56, 6.8, 24.89], [-3.55, 3.98, 24.9], [-0.0, 5.4, 25.81], [-2.69, 2.7, 25.82], [1.52, 7.24, 26.8], [-1.51, 3.54, 26.8], [2.42, 8.31, 48.53], [-0.28, 5.61, 48.82], [-0.28, 5.61, 46.37], [-0.26, 8.07, 46.36], [-0.29, 3.15, 46.36], [-2.73, 5.6, 46.36], [2.18, 5.62, 46.37], [-0.27, 5.61, 43.94], [2.42, 2.92, 43.92], [2.42, 8.31, 43.82], [5.11, 5.61, 43.82], [5.12, 5.61, 41.38], [-0.27, 2.69, 41.38], [-0.28, 8.53, 41.39], [2.65, 5.62, 41.38], [-3.19, 5.6, 41.39], [5.12, 5.61, 38.96], [2.42, 8.31, 38.93], [2.42, 2.92, 38.93], [-0.27, 5.61, 38.9], [-0.27, 5.61, 36.47], [-0.27, 8.08, 36.47], [-0.28, 3.14, 36.47], [-2.75, 5.62, 36.47], [2.2, 5.6, 36.47], [-0.28, 5.61, 34.04], [2.42, 2.91, 34.06], [2.42, 8.32, 33.98], [5.14, 5.61, 34.01], [5.11, 5.62, 31.57], [-0.28, 2.67, 31.58], [-0.27, 8.56, 31.57], [2.66, 5.62, 31.59], [-3.22, 5.61, 31.54], [5.07, 5.63, 29.06], [2.42, 2.94, 29.46]], "largest_force_eV_per_A": 0.033}, "notes_on_the_results": {"warnings": ["Cs₂SnCl₆'s bare levels, and so the dipole, are those of its partly filled plane, and may be far from a real surface's. So may the line-up, where the crystals hardly bond."]}, "run_times": ["structure search with the learned potential PET-MAD and D3 (120 atoms): 302 s on 16 vCPUs (AMD EPYC).", "r²SCAN+rVV10 potentials and edges of a bulk crystal in our DFT code, 2 runs (9 to 12 atoms): 6 to 10 s each on 16 vCPUs (AMD EPYC, Intel Xeon).", "HSE06 band edges of a bulk crystal in our DFT code, 2 runs (9 to 12 atoms): 10 to 11 s each on 16 vCPUs (AMD EPYC).", "r²SCAN+rVV10 relaxation of a slab in our DFT code, 3 runs (36 to 120 atoms): 37 to 97 s each on 16 vCPUs (AMD EPYC, Intel Xeon).", "r²SCAN+rVV10 single point of a slab in our DFT code, 3 runs (36 to 120 atoms): 29 to 235 s each on 16 vCPUs (AMD EPYC, Intel Xeon)."]}